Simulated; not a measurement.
{"material": "P6₃mc ZnS(10-10) [4H polytype] on R-3m KNdS₂(0001)", "family": "junctions of semiconductors and insulators", "design": {"substrate": "KNdS2", "film": "ZnS P6_3mc", "fit": 1}, "method": "One abrupt interface between two stoichiometric slabs in vacuum, at 0 K, with the film strained to the substrate. Indices are on the axes of each space group's standard setting. Each crystal was relaxed beforehand in r²SCAN+rVV10 in VASP. The learned potential PET-MAD ranked its faces and endings, and with D3 chose the arrangement, and but for magnetic metals and some other magnets set the film's thinning and inner displacements and each slab's far face, which DFT holds as they are. r²SCAN+rVV10 in our DFT code (PAW, 480 eV, dipole correction) relaxed up to 6 Å on each side of the interface, and the same atoms of each slab alone, for up to three pairs of endings. The values are those of the pair with the highest work of separation less the cost of its two cuts, which is the potential's less what the bare slabs gain in DFT. Band edges are those of the unstrained bulk crystals in HSE06, plus any spin–orbit shift from r²SCAN in VASP, lined up by the atoms' potentials in each slab's middle, and followed to the interface along any field there.", "check_against_measurements": {"summary": "The valence offsets were compared with published measurements on 103 pairs, whatever face was measured, and the conduction offsets on 40, many of them derived from measured gaps. They were 0.91 and 0.93 eV off (root mean square). Half of the valence offsets were within 0.38 eV, but 19 missed by over 1 eV, and the worst by 3.9 eV. Sorted afterwards, those with a face that is said to be made neutral by a partly filled plane, or with a warning of a field, did no better than predicting no change, and those with a gap of over 6 eV were about 1.2 eV off. The work and the dipole are unchecked. About a fifth of the library was added after this comparison: most of its magnets, ordered alloys and semimetals, every crystal of over 24 atoms, and those with Pr, Nd or a noble gas.", "properties": {"valence offset": {"bar": "missed, with a mean error in a change of 0.92 eV, against a bar of 0.35 and 1.76 for predicting no change", "least_change_taken_as_resolved": "0.95 eV"}, "conduction offset": {"bar": "missed, with a mean error in a change of 0.70 eV, against a bar of 0.35 and 1.42 for predicting no change", "least_change_taken_as_resolved": "0.95 eV"}}}, "warnings": ["The 4f electrons of Nd are held in the core, as for a trivalent atom, by pslibrary's PAW files with an added f projector that was set by agreement with VASP.", "In real KNdS₂, 4f levels can lie inside this gap, which may then be narrower, and neither code has them.", "Nothing tests how far the two crystals would react in time, or whether this interface could be grown. Other faces, endings or oxygen contents can give very different values."], "caution": "Some of these results are doubtful; see the notes after them.", "substrate": {"formula": "KNdS2", "space_group": "R-3m", "lattice_lengths_A": [4.172, 4.172, 21.868], "face": "(0001)", "cells_in_the_ending": 2, "outer_planes_before_relaxing": "K, S₂ at 2.1 Å", "on_the_relaxed_bare_face": "each element's outermost atom lies at a depth of 0.0 Å for K, 1.8 Å for S and 3.3 Å for Nd", "hse06_gap_eV": 3.07, "r2scan_rvv10_gap_without_spin_orbit_coupling_eV": 2.53, "spin_orbit_coupling_included": true, "bare_ionisation_energy_eV": 2.76, "bare_electron_affinity_eV": -0.31}, "film": {"formula": "ZnS", "space_group": "P6_3mc", "lattice_lengths_A": [3.796, 3.796, 12.425], "face": "(10-10)", "cells_in_the_ending": 1, "outer_planes_before_relaxing": "ZnS, Zn₂S₂ at 1.1 Å, ZnS at 2.2 Å", "on_the_relaxed_bare_face": "each element's outermost atom lies at a depth of 0.0 Å for S and 0.8 Å for Zn", "note": "The lattice lengths are the unstrained crystal's, and the bare levels the strained film's.", "hse06_gap_eV": 3.44, "r2scan_rvv10_gap_without_spin_orbit_coupling_eV": 2.73, "spin_orbit_coupling_included": true, "bare_ionisation_energy_eV": 6.84, "bare_electron_affinity_eV": 3.4}, "fit": "2 cells of ZnS(10-10) on 6 of KNdS₂(0001), with [1-210] along [1-100], in 90.4 Å² and 168 atoms; the film is strained by +0.7% and −4.8% in the plane and +1.9% along its normal", "values": {"valence_offset_eV": -3.17, "conduction_offset_eV": -2.8, "work_of_separation_J_per_m2": 0.16, "shortest_distance_across_A": 3.22, "interface_dipole_eV": 0.91, "alignment": "staggered (type II), with the lower conduction edge in ZnS and the higher valence edge in KNdS₂"}, "standard_errors": {"valence_offset_eV": 0.2, "conduction_offset_eV": 0.2, "interface_dipole_eV": 0.2}, "definitions": {"valence_offset_eV": "The film's valence edge less the substrate's.", "conduction_offset_eV": "The film's conduction edge less the substrate's.", "work_of_separation_J_per_m2": "The energy to part the interface into two relaxed slabs, with the film still strained.", "shortest_distance_across_A": "The shortest distance between an atom of the substrate and one of the film.", "interface_dipole_eV": "How far joining raises the film's levels against the substrate's, from where a common vacuum level puts them.", "standard_errors": "Rough allowances for tied endings, a field in a slab, charge in r²SCAN's bands or a semimetal's gap on the k-mesh. They aren't statistical, and leave out the method's own error."}, "search": ["the learned potential PET-MAD, with D3's dispersion, relaxed 32 placings, and has a work of separation of 0.38 J/m² for this one", "KNdS₂(0001) is made neutral by a partly filled outer plane, and ends, before relaxing and in 2 cells of its face, in K, S₂ at 2.1 Å", "ZnS ends, before relaxing and in one cell of its face, in ZnS, Zn₂S₂ at 1.1 Å, ZnS at 2.2 Å", "this ZnS is the 4H polytype, with four planes of anions to a repeat", "the potential has no spin, and was given La in place of Nd"], "other_endings": [], "bonding": "shortest distance across 3.22 Å (S–K, the film's atom first); contacts within 1.17 times their covalent radii and 0.7 Å of both atoms' shortest: S–K 3.3 per nm² at 3.22–3.42 Å, Zn–K 2.2 per nm² at 3.66–3.68 Å", "structure": {"cell_A": [[-6.258, -3.613, 0.0], [6.258, -10.839, 0.0], [0.0, 0.0, 57.6]], "symbols": "K S S Nd Nd S S K K S S Nd Nd S S K K S S Nd Nd S S K K S S Nd Nd S S K K S S Nd Nd S S K K S S Nd Nd S S K K S S Nd Nd S S K K S S Nd Nd S S K K S S Nd Nd S S K Zn S Zn Zn S S Zn S Zn S Zn Zn S S Zn S Zn S Zn Zn S S Zn S Zn S Zn Zn S S Zn S Zn S Zn Zn S S Zn S Zn S Zn Zn S S Zn S Zn S Zn Zn S S Zn S Zn S Zn Zn S S Zn S Zn S Zn Zn S S Zn S Zn S Zn Zn S S Zn S Zn S Zn Zn S S Zn S Zn S Zn Zn S S Zn S", "substrate_atoms": 72, "positions_from_the_learned_potential_A": [[-0.03, -7.24, 7.26], [-2.07, -8.42, 9.09], [2.06, -8.44, 9.03], [2.1, -6.01, 10.61], [-0.02, -9.64, 10.69], [0.02, -7.21, 12.24], [4.15, -7.24, 12.24], [2.09, -8.43, 14.31], [-2.09, -8.43, 14.31], [0.0, -9.64, 16.42], [2.09, -6.02, 16.42], [4.17, -7.23, 17.96], [0.0, -7.23, 17.96], [2.09, -8.43, 19.49], [-2.09, -8.43, 19.49], [2.09, -6.02, 21.6], [0.0, -9.64, 21.6], [-0.02, -7.23, 23.61], [-2.05, -10.83, 23.62], [-2.1, -8.44, 25.27], [2.11, -8.43, 25.18], [2.07, -6.02, 26.71], [0.03, -9.63, 26.75], [0.09, -7.28, 28.58], [-2.12, -3.63, 7.26], [-4.16, -4.81, 9.09], [-0.03, -4.83, 9.03], [0.01, -2.4, 10.61], [-2.1, -6.03, 10.69], [-2.06, -3.6, 12.24], [2.06, -3.63, 12.24], [0.0, -4.82, 14.31], [-4.17, -4.82, 14.31], [-2.09, -6.02, 16.42], [0.0, -2.41, 16.42], [2.09, -3.61, 17.96], [-2.09, -3.61, 17.96], [0.0, -4.82, 19.49], [-4.17, -4.82, 19.49], [0.0, -2.41, 21.6], [-2.09, -6.02, 21.6], [-2.12, -3.62, 23.64], [-4.15, -7.2, 23.64], [-4.19, -4.82, 25.31], [0.01, -4.81, 25.19], [-0.02, -2.43, 26.76], [-2.06, -6.01, 26.84], [-2.03, -3.6, 28.69], [2.06, -10.86, 7.26], [0.02, -12.03, 9.09], [4.14, -12.06, 9.03], [4.18, -9.63, 10.61], [2.07, -13.26, 10.69], [2.11, -10.82, 12.24], [6.23, -10.85, 12.24], [-2.09, -1.2, 14.31], [0.0, -12.04, 14.31], [-4.17, -2.41, 16.42], [4.17, -9.64, 16.42], [-0.0, -0.0, 17.96], [2.09, -10.84, 17.96], [4.17, -12.04, 19.49], [0.0, -12.04, 19.49], [4.17, -9.64, 21.6], [2.09, -13.25, 21.6], [2.06, -10.86, 23.62], [-6.24, -3.61, 23.65], [-0.02, -12.07, 25.3], [4.17, -12.03, 25.22], [4.13, -9.64, 26.76], [2.12, -13.22, 26.86], [2.06, -10.74, 28.82], [-0.34, -13.74, 49.6], [-5.6, -4.65, 50.34], [-0.49, -2.67, 49.2], [2.66, -8.1, 48.38], [0.65, -4.63, 49.11], [3.74, -9.97, 48.98], [-0.71, -5.88, 47.87], [0.55, -8.06, 47.73], [4.18, -10.74, 46.72], [-0.95, -1.87, 46.89], [-5.28, -5.21, 45.64], [-2.13, -10.64, 45.56], [-4.11, -7.21, 45.62], [-0.98, -12.65, 45.62], [0.98, -5.2, 44.46], [2.14, -7.21, 44.44], [-0.58, -13.33, 43.43], [-5.68, -4.5, 43.45], [-0.58, -2.5, 42.27], [2.55, -7.92, 42.26], [0.58, -4.5, 42.28], [3.71, -9.92, 42.25], [-0.58, -6.1, 41.11], [0.58, -8.12, 41.09], [4.11, -10.62, 40.08], [-0.99, -1.79, 40.1], [-5.28, -5.21, 38.92], [-2.15, -10.63, 38.91], [-4.12, -7.21, 38.93], [-0.98, -12.63, 38.9], [0.98, -5.2, 37.76], [2.14, -7.21, 37.74], [-0.58, -13.33, 36.73], [-5.68, -4.5, 36.75], [-0.57, -2.51, 35.65], [2.57, -7.93, 35.58], [0.59, -4.51, 35.55], [3.72, -9.93, 35.55], [-0.52, -6.2, 34.47], [0.61, -8.17, 34.35], [4.01, -10.42, 33.31], [-1.01, -1.74, 33.44], [-5.16, -5.39, 32.8], [-2.02, -10.84, 32.09], [-4.09, -7.26, 32.2], [-0.88, -12.8, 32.01], [1.28, -5.64, 31.65], [2.25, -7.41, 30.89], [2.79, -11.93, 49.6], [-2.48, -2.84, 50.34], [-3.62, -4.47, 49.2], [-0.47, -9.91, 48.38], [-2.48, -6.43, 49.11], [0.61, -11.77, 48.98], [-3.84, -7.69, 47.87], [-2.58, -9.87, 47.73], [1.05, -12.54, 46.72], [-4.08, -3.68, 46.89], [-2.15, -3.4, 45.64], [1.0, -8.84, 45.56], [-0.98, -5.41, 45.62], [2.15, -10.84, 45.62], [-2.14, -7.01, 44.46], [-0.99, -9.02, 44.44], [2.55, -11.52, 43.43], [-2.55, -2.7, 43.45], [-3.71, -4.31, 42.27], [-0.58, -9.72, 42.26], [-2.55, -6.3, 42.28], [0.58, -11.72, 42.25], [-3.71, -7.91, 41.11], [-2.55, -9.92, 41.09], [0.98, -12.42, 40.08], [-4.12, -3.6, 40.1], [-2.15, -3.4, 38.92], [0.98, -8.82, 38.91], [-0.99, -5.4, 38.93], [2.14, -10.82, 38.9], [-2.14, -7.01, 37.76], [-0.99, -9.02, 37.74], [2.55, -11.52, 36.73], [-2.55, -2.7, 36.75], [-3.71, -4.32, 35.65], [-0.58, -9.74, 35.58], [-2.54, -6.32, 35.55], [0.59, -11.74, 35.55], [-3.65, -8.02, 34.48], [-2.51, -10.0, 34.31], [0.86, -12.25, 33.32], [-4.13, -3.55, 33.45], [-2.0, -3.64, 32.91], [1.07, -8.96, 32.16], [-0.94, -5.45, 32.12], [2.2, -10.93, 32.07], [-1.92, -7.45, 31.65], [-0.89, -9.2, 30.91]], "relaxed_positions_A": [[-0.03, -7.24, 7.26], [-2.07, -8.42, 9.09], [2.06, -8.44, 9.03], [2.1, -6.01, 10.61], [-0.02, -9.64, 10.69], [0.02, -7.21, 12.24], [4.15, -7.24, 12.24], [2.09, -8.43, 14.31], [-2.09, -8.43, 14.31], [0.0, -9.64, 16.42], [2.09, -6.02, 16.42], [4.17, -7.23, 17.96], [0.0, -7.23, 17.96], [2.09, -8.43, 19.49], [-2.09, -8.43, 19.49], [2.09, -6.02, 21.6], [0.0, -9.64, 21.6], [-0.03, -7.22, 23.7], [-2.06, -10.82, 23.7], [-2.1, -8.44, 25.27], [2.11, -8.42, 25.2], [2.08, -6.02, 26.74], [0.03, -9.63, 26.75], [0.09, -7.27, 28.48], [-2.12, -3.63, 7.26], [-4.16, -4.81, 9.09], [-0.03, -4.83, 9.03], [0.01, -2.4, 10.61], [-2.1, -6.03, 10.69], [-2.06, -3.6, 12.24], [2.06, -3.63, 12.24], [0.0, -4.82, 14.31], [-4.17, -4.82, 14.31], [-2.09, -6.02, 16.42], [0.0, -2.41, 16.42], [2.09, -3.61, 17.96], [-2.09, -3.61, 17.96], [0.0, -4.82, 19.49], [-4.17, -4.82, 19.49], [0.0, -2.41, 21.6], [-2.09, -6.02, 21.6], [-2.11, -3.63, 23.73], [-4.16, -7.2, 23.73], [-4.2, -4.82, 25.31], [0.02, -4.8, 25.23], [-0.02, -2.42, 26.79], [-2.07, -6.0, 26.86], [-2.08, -3.56, 28.59], [2.06, -10.86, 7.26], [0.02, -12.03, 9.09], [4.14, -12.06, 9.03], [4.18, -9.63, 10.61], [2.07, -13.26, 10.69], [2.11, -10.82, 12.24], [6.23, -10.85, 12.24], [-2.09, -1.2, 14.31], [0.0, -12.04, 14.31], [-4.17, -2.41, 16.42], [4.17, -9.64, 16.42], [0.0, 0.0, 17.96], [2.09, -10.84, 17.96], [4.17, -12.04, 19.49], [0.0, -12.04, 19.49], [4.17, -9.64, 21.6], [2.09, -13.25, 21.6], [2.07, -10.86, 23.7], [-6.24, -3.61, 23.73], [-0.03, -12.06, 25.29], [4.18, -12.02, 25.24], [4.14, -9.64, 26.75], [2.1, -13.22, 26.83], [2.08, -10.76, 28.68], [-0.33, -13.75, 49.61], [-5.59, -4.66, 50.35], [-0.48, -2.68, 49.2], [2.67, -8.12, 48.38], [0.66, -4.64, 49.12], [3.75, -9.98, 48.98], [-0.7, -5.9, 47.88], [0.56, -8.07, 47.73], [4.19, -10.75, 46.72], [-0.94, -1.89, 46.89], [-5.27, -5.22, 45.64], [-2.12, -10.66, 45.56], [-4.1, -7.23, 45.62], [-0.97, -12.66, 45.63], [0.99, -5.22, 44.46], [2.15, -7.23, 44.44], [-0.57, -13.34, 43.43], [-5.67, -4.52, 43.45], [-0.57, -2.51, 42.28], [2.56, -7.93, 42.27], [0.59, -4.51, 42.29], [3.72, -9.93, 42.26], [-0.57, -6.12, 41.11], [0.59, -8.13, 41.09], [4.12, -10.63, 40.08], [-0.98, -1.81, 40.1], [-5.27, -5.22, 38.93], [-2.14, -10.64, 38.92], [-4.11, -7.22, 38.94], [-0.98, -12.64, 38.91], [0.99, -5.22, 37.76], [2.15, -7.23, 37.74], [-0.57, -13.34, 36.73], [-5.67, -4.52, 36.75], [-0.57, -2.52, 35.62], [2.57, -7.93, 35.55], [0.6, -4.53, 35.57], [3.72, -9.94, 35.57], [-0.51, -6.23, 34.46], [0.62, -8.2, 34.34], [4.02, -10.44, 33.31], [-1.01, -1.77, 33.44], [-5.17, -5.39, 32.7], [-2.01, -10.85, 31.99], [-4.08, -7.28, 32.23], [-0.88, -12.81, 32.05], [1.27, -5.61, 31.54], [2.24, -7.41, 30.88], [2.8, -11.95, 49.61], [-2.47, -2.86, 50.35], [-3.61, -4.49, 49.2], [-0.46, -9.92, 48.38], [-2.47, -6.45, 49.12], [0.62, -11.79, 48.98], [-3.83, -7.71, 47.88], [-2.57, -9.88, 47.73], [1.06, -12.56, 46.72], [-4.07, -3.69, 46.89], [-2.14, -3.42, 45.64], [1.0, -8.85, 45.56], [-0.97, -5.42, 45.62], [2.16, -10.86, 45.63], [-2.13, -7.02, 44.46], [-0.98, -9.03, 44.44], [2.56, -11.54, 43.43], [-2.54, -2.71, 43.45], [-3.7, -4.32, 42.28], [-0.57, -9.74, 42.27], [-2.54, -6.32, 42.29], [0.59, -11.74, 42.26], [-3.7, -7.93, 41.11], [-2.54, -9.94, 41.09], [0.99, -12.44, 40.08], [-4.11, -3.62, 40.1], [-2.14, -3.42, 38.93], [0.99, -8.83, 38.92], [-0.98, -5.42, 38.94], [2.15, -10.84, 38.91], [-2.13, -7.02, 37.76], [-0.98, -9.03, 37.74], [2.56, -11.54, 36.73], [-2.54, -2.71, 36.75], [-3.7, -4.33, 35.62], [-0.58, -9.75, 35.55], [-2.53, -6.34, 35.57], [0.6, -11.75, 35.57], [-3.63, -8.05, 34.48], [-2.5, -10.01, 34.3], [0.87, -12.26, 33.31], [-4.13, -3.58, 33.44], [-2.01, -3.63, 32.79], [1.07, -8.98, 32.09], [-0.93, -5.49, 32.16], [2.22, -10.96, 32.08], [-1.94, -7.44, 31.52], [-0.88, -9.2, 30.88]], "largest_force_eV_per_A": 0.021}, "notes_on_the_results": {"warnings": ["KNdS₂'s bare levels, and so the dipole, are those of its partly filled plane, and may be far from a real surface's. So may the line-up, where the crystals hardly bond.", "In r²SCAN's narrower gaps the two crystals' bands overlap, so charge that passes between them may make the offsets too small."]}, "run_times": ["structure search with the learned potential PET-MAD and D3 (168 atoms): 297 s on 16 vCPUs (Intel Xeon).", "r²SCAN+rVV10 potentials and edges of a bulk crystal in our DFT code, 2 runs (4 to 8 atoms): 7 to 8 s each on 16 vCPUs (AMD EPYC, Intel Xeon).", "HSE06 band edges of a bulk crystal in our DFT code (4 atoms): 13 s on 16 vCPUs (AMD EPYC).", "HSE06 band edges of a bulk crystal in our DFT code (8 atoms): 20 s on 16 vCPUs (Intel Xeon).", "r²SCAN+rVV10 relaxation of a slab in our DFT code, 3 runs (72 to 168 atoms): 82 to 1,425 s each on 16 vCPUs (AMD EPYC, Intel Xeon).", "r²SCAN+rVV10 single point of a slab in our DFT code, 3 runs (72 to 168 atoms): 59 to 1,306 s each on 16 vCPUs (Intel Xeon)."]}